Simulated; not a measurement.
{"series": "Local modes of v_Ga–H_i in zinc-blende GaP, by charge", "what_changes": "the charge", "about": "These values are gathered from the members' own records, and the series may have further members that aren't given here. A pair of members is compared in the methods that have both. The methods disagree on it if two put it in opposite orders, each by more than any stated margin, and it's otherwise too close to tell if one is within that margin. Signs are counted likewise. A percentage is null where the mean size is within the margin. Agreement between methods doesn't show that they're right.", "quantities": [{"quantity": "the harmonic wavenumber of the highest local vibrational mode of the defect's light atoms and their neighbours, in cm⁻¹", "methods_and_checks": ["Plane-wave PAW DFT in VASP, by finite displacements, in cells of 64 to 224 sites. Each method relaxes the defect itself, on one fixed lattice. A mode counts as local only outside the host's phonon bands, so a defect with none may still vibrate faster than one whose mode lies in a gap between them. Another method's value is for the mode that is highest in r²SCAN, though it may not be that method's own highest. It's r²SCAN's value times their ratio, which may be from a smaller cell or fewer k-points. A small v is a vacancy. For modes of H, r²SCAN passed a check against 43 measured lines, mostly stretches, in Si, Ge, III–V and II–VI compounds and oxides. Taking the anharmonic fundamental where one is given, it was 3.3% off on average and 12% at worst, and its changes between defects in one host were 15% off, with the right sign in all 61 that were over 3%. Ten of those stretches have only a harmonic value, which was 5% too high on average. With the same anharmonic shifts, HSE06 was about 4% off (mostly too high), PBEsol 6% (mostly too low) and RPBE 3%."], "members": [{"member": "-2", "note": "In r²SCAN it lies 487% above the host's phonon bands. The light atom with the largest share is H (97%), which is nearest to P at 1.42 Å.", "r²SCAN": 2334.0, "HSE06": 2341.0, "PBEsol": 2163.0, "RPBE": 2264.0}, {"member": "0", "note": "In r²SCAN it lies 501% above the host's phonon bands. The light atom with the largest share is H (97%), which is nearest to P at 1.41 Å. A small gap between its levels may soften it.", "r²SCAN": 2391.0, "HSE06": 2418.0, "PBEsol": 2228.0, "RPBE": 2321.0}], "agreement": {"margin": 10.0, "all methods": {"on_each_member's_sign": {"agree": 2, "disagree": 0}, "on_each_pair's_order": {"agree": 1, "disagree": 0}}, "HSE06 against r²SCAN": {"on_each_member's_sign": {"agree": 2, "disagree": 0}, "on_each_pair's_order": {"agree": 1, "disagree": 0}, "mean_difference": 17.0, "mean_absolute_difference_as_percent_of_the_mean_size": 0.7, "mean_absolute_difference_in_changes_between_members_as_percent_of_their_mean_size": 35.1}, "PBEsol against r²SCAN": {"on_each_member's_sign": {"agree": 2, "disagree": 0}, "on_each_pair's_order": {"agree": 1, "disagree": 0}, "mean_difference": -167.0, "mean_absolute_difference_as_percent_of_the_mean_size": 7.1, "mean_absolute_difference_in_changes_between_members_as_percent_of_their_mean_size": 14.0}, "RPBE against r²SCAN": {"on_each_member's_sign": {"agree": 2, "disagree": 0}, "on_each_pair's_order": {"agree": 1, "disagree": 0}, "mean_difference": -70.0, "mean_absolute_difference_as_percent_of_the_mean_size": 3.0, "mean_absolute_difference_in_changes_between_members_as_percent_of_their_mean_size": 0.0}}}]}